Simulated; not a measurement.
{"material": "I-42d CuGaSe₂(110) on Pnma MoO₃(100)", "family": "junctions of semiconductors and insulators", "design": {"substrate": "MoO3", "film": "CuGaSe2", "fit": 1}, "method": "One abrupt interface between two stoichiometric slabs in vacuum, at 0 K, with the film strained to the substrate. Indices are on the axes of each space group's standard setting. Each crystal was relaxed beforehand in r²SCAN+rVV10 in VASP. The learned potential PET-MAD ranked its faces and endings, and with D3 chose the arrangement, and but for magnetic metals and some other magnets set the film's thinning and inner displacements and each slab's far face, which DFT holds as they are. r²SCAN+rVV10 in our DFT code (PAW, 480 eV, dipole correction) relaxed up to 6 Å on each side of the interface, and the same atoms of each slab alone, for up to three pairs of endings. The values are those of the pair with the highest work of separation less the cost of its two cuts, which is the potential's less what the bare slabs gain in DFT. Band edges are those of the unstrained bulk crystals in HSE06, plus any spin–orbit shift from r²SCAN in VASP, lined up by the atoms' potentials in each slab's middle, and followed to the interface along any field there.", "check_against_measurements": {"summary": "The valence offsets were compared with published measurements on 103 pairs, whatever face was measured, and the conduction offsets on 40, many of them derived from measured gaps. They were 0.91 and 0.93 eV off (root mean square). Half of the valence offsets were within 0.38 eV, but 19 missed by over 1 eV, and the worst by 3.9 eV. Sorted afterwards, those with a face that is said to be made neutral by a partly filled plane, or with a warning of a field, did no better than predicting no change, and those with a gap of over 6 eV were about 1.2 eV off. The work and the dipole are unchecked. About a fifth of the library was added after this comparison: most of its magnets, ordered alloys and semimetals, every crystal of over 24 atoms, and those with Pr, Nd or a noble gas.", "properties": {"valence offset": {"bar": "missed, with a mean error in a change of 0.92 eV, against a bar of 0.35 and 1.76 for predicting no change", "least_change_taken_as_resolved": "0.95 eV"}, "conduction offset": {"bar": "missed, with a mean error in a change of 0.70 eV, against a bar of 0.35 and 1.42 for predicting no change", "least_change_taken_as_resolved": "0.95 eV"}}}, "known_limit": "Our DFT code often warns that a k-mesh, which is shifted off Γ, lacks the crystal's symmetry. For 107 bulk crystals with that warning, the HSE06 gaps were within 0.1 eV of VASP's. Its effect on the slabs is untested.", "warnings": ["Nothing tests how far the two crystals would react in time, or whether this interface could be grown. Other faces, endings or oxygen contents can give very different values."], "caution": "Some of these results are doubtful; see the notes after them.", "substrate": {"formula": "MoO3", "space_group": "Pnma", "lattice_lengths_A": [13.616, 3.687, 3.901], "face": "(100)", "cells_in_the_ending": 1, "outer_planes_before_relaxing": "O, MoO at 1.8 Å, O at 2.2 Å", "on_the_relaxed_bare_face": "each element's outermost atom lies at a depth of 0.0 Å for O and 1.7 Å for Mo", "hse06_gap_eV": 3.2, "r2scan_rvv10_gap_without_spin_orbit_coupling_eV": 2.25, "spin_orbit_coupling_included": true, "bare_ionisation_energy_eV": 9.53, "bare_electron_affinity_eV": 6.32}, "film": {"formula": "CuGaSe2", "space_group": "I-42d", "lattice_lengths_A": [5.594, 5.594, 11.04], "face": "(110)", "cells_in_the_ending": 1, "outer_planes_before_relaxing": "CuGaSe₂, CuGaSe₂ at 2.0 Å", "on_the_relaxed_bare_face": "each element's outermost atom lies at a depth of 0.0 Å for Se, 0.9 Å for Ga and 1.0 Å for Cu", "note": "The lattice lengths are the unstrained crystal's, and the bare levels the strained film's.", "hse06_gap_eV": 1.36, "r2scan_rvv10_gap_without_spin_orbit_coupling_eV": 0.59, "spin_orbit_coupling_included": true, "bare_ionisation_energy_eV": 5.59, "bare_electron_affinity_eV": 4.23}, "fit": "2 cells of CuGaSe₂(110) on 6 of MoO₃(100), with [1-10] along [001], in 86.3 Å² and 240 atoms; the film is strained by +0.2% and −1.4% in the plane and +0.4% along its normal", "values": {"valence_offset_eV": 2.47, "conduction_offset_eV": 0.63, "work_of_separation_J_per_m2": 0.42, "shortest_distance_across_A": 1.96, "interface_dipole_eV": -1.46, "alignment": "staggered (type II), with the lower conduction edge in MoO₃ and the higher valence edge in CuGaSe₂"}, "standard_errors": {"valence_offset_eV": 0.2, "conduction_offset_eV": 0.2, "interface_dipole_eV": 0.2}, "definitions": {"valence_offset_eV": "The film's valence edge less the substrate's.", "conduction_offset_eV": "The film's conduction edge less the substrate's.", "work_of_separation_J_per_m2": "The energy to part the interface into two relaxed slabs, with the film still strained.", "shortest_distance_across_A": "The shortest distance between an atom of the substrate and one of the film.", "interface_dipole_eV": "How far joining raises the film's levels against the substrate's, from where a common vacuum level puts them.", "standard_errors": "Rough allowances for tied endings, a field in a slab, charge in r²SCAN's bands or a semimetal's gap on the k-mesh. They aren't statistical, and leave out the method's own error."}, "search": ["the learned potential PET-MAD, with D3's dispersion, relaxed 32 placings, and has a work of separation of 0.52 J/m² for this one", "MoO₃ ends, before relaxing and in one cell of its face, in O, MoO at 1.8 Å, O at 2.2 Å", "CuGaSe₂ ends, before relaxing and in one cell of its face, in CuGaSe₂, CuGaSe₂ at 2.0 Å"], "other_endings": [], "bonding": "shortest distance across 1.96 Å (Cu–O, the film's atom first); contacts within 1.17 times their covalent radii and 0.7 Å of both atoms' shortest: Cu–O 2.3 per nm² at 1.96 Å, Ga–O 2.3 per nm² at 1.96–1.98 Å", "structure": {"cell_A": [[0.0, 7.803, 0.0], [-11.061, 0.0, 0.0], [0.0, 0.0, 57.6]], "symbols": "O Mo O O O O Mo O O Mo O O O O Mo O O Mo O O O O Mo O O Mo O O O O Mo O O Mo O O O O Mo O O Mo O O O O Mo O O Mo O O O O Mo O O Mo O O O O Mo O O Mo O O O O Mo O O Mo O O O O Mo O O Mo O O O O Mo O O Mo O O O O Mo O O Mo O O O O Mo O O Mo O O O O Mo O O Mo O O O O Mo O O Mo O O O O Mo O O Mo O O O O Mo O O Mo O O O O Mo O Se Cu Ga Se Se Cu Ga Se Se Cu Ga Se Se Cu Ga Se Se Cu Ga Se Se Cu Ga Se Se Cu Ga Se Se Cu Ga Se Se Cu Ga Se Se Cu Ga Se Se Cu Ga Se Se Cu Ga Se Se Cu Ga Se Se Cu Ga Se Se Cu Ga Se Se Cu Ga Se Se Cu Ga Se Se Cu Ga Se Se Cu Ga Se Se Cu Ga Se Se Cu Ga Se Se Cu Ga Se Se Cu Ga Se Se Cu Ga Se", "substrate_atoms": 144, "positions_from_the_learned_potential_A": [[-6.45, 0.11, 6.92], [-6.45, 0.28, 8.58], [-6.46, 2.02, 8.8], [-4.61, 7.79, 9.12], [-6.46, 3.9, 10.96], [-4.61, 1.88, 11.26], [-4.61, 3.61, 11.49], [-4.61, 3.77, 13.15], [-6.45, 1.82, 13.75], [-6.45, 1.65, 15.41], [-6.45, 3.82, 15.63], [-4.61, 1.95, 15.94], [-6.45, 1.95, 17.76], [-4.61, 0.08, 18.07], [-4.61, 2.25, 18.29], [-4.61, 2.08, 19.96], [-6.45, 0.13, 20.55], [-6.47, 0.28, 22.21], [-6.48, 2.02, 22.47], [-4.64, 0.01, 22.76], [-6.48, 3.89, 24.75], [-4.61, 1.88, 24.87], [-4.57, 3.62, 25.07], [-4.26, 3.8, 26.71], [-6.45, 4.01, 6.92], [-6.45, 4.18, 8.58], [-6.46, 5.92, 8.8], [-4.61, 3.89, 9.12], [-6.46, 0.0, 10.96], [-4.61, 5.78, 11.26], [-4.61, 7.51, 11.49], [-4.61, 7.67, 13.15], [-6.45, 5.72, 13.75], [-6.45, 5.55, 15.41], [-6.45, 7.72, 15.63], [-4.61, 5.85, 15.94], [-6.45, 5.85, 17.76], [-4.61, 3.98, 18.07], [-4.61, 6.15, 18.29], [-4.61, 5.99, 19.96], [-6.45, 4.04, 20.55], [-6.47, 4.19, 22.21], [-6.48, 5.92, 22.48], [-4.64, 3.91, 22.77], [-6.49, 0.0, 24.74], [-4.62, 5.78, 24.9], [-4.55, 7.53, 25.06], [-4.28, 7.73, 26.71], [-2.77, 0.11, 6.92], [-2.77, 0.28, 8.58], [-2.77, 2.02, 8.8], [-0.93, 7.79, 9.12], [-2.77, 3.9, 10.96], [-0.93, 1.88, 11.26], [-0.92, 3.61, 11.49], [-0.92, 3.77, 13.15], [-2.77, 1.82, 13.75], [-2.77, 1.65, 15.41], [-2.77, 3.82, 15.63], [-0.92, 1.95, 15.94], [-2.77, 1.95, 17.76], [-0.92, 0.08, 18.07], [-0.92, 2.25, 18.29], [-0.92, 2.08, 19.96], [-2.77, 0.13, 20.55], [-2.77, 0.3, 22.21], [-2.75, 2.03, 22.43], [-0.88, 7.8, 22.82], [-2.76, 3.9, 24.44], [-0.91, 1.88, 24.86], [-0.95, 3.6, 25.02], [-1.34, 3.75, 26.73], [-2.77, 4.01, 6.92], [-2.77, 4.18, 8.58], [-2.77, 5.92, 8.8], [-0.93, 3.89, 9.12], [-2.77, 0.0, 10.96], [-0.93, 5.78, 11.26], [-0.92, 7.51, 11.49], [-0.92, 7.67, 13.15], [-2.77, 5.72, 13.75], [-2.77, 5.55, 15.41], [-2.77, 7.72, 15.63], [-0.92, 5.85, 15.94], [-2.77, 5.85, 17.76], [-0.92, 3.98, 18.07], [-0.92, 6.15, 18.29], [-0.92, 5.99, 19.96], [-2.77, 4.04, 20.55], [-2.77, 4.2, 22.21], [-2.75, 5.93, 22.43], [-0.89, 3.9, 22.83], [-2.76, 7.79, 24.44], [-0.92, 5.76, 24.93], [-0.94, 7.49, 25.04], [-1.32, 7.76, 26.69], [-10.14, 0.11, 6.92], [-10.14, 0.28, 8.58], [-10.14, 2.02, 8.8], [-8.3, 7.79, 9.12], [-10.14, 3.9, 10.96], [-8.3, 1.88, 11.26], [-8.3, 3.61, 11.49], [-8.3, 3.77, 13.15], [-10.14, 1.82, 13.75], [-10.14, 1.65, 15.41], [-10.14, 3.82, 15.63], [-8.3, 1.95, 15.94], [-10.14, 1.95, 17.76], [-8.3, 0.08, 18.07], [-8.3, 2.25, 18.29], [-8.3, 2.08, 19.96], [-10.14, 0.13, 20.55], [-10.11, 0.28, 22.21], [-10.12, 2.02, 22.48], [-8.3, 7.79, 22.83], [-10.15, 3.9, 24.8], [-8.31, 1.87, 25.13], [-8.28, 3.6, 25.27], [-8.2, 3.82, 26.97], [-10.14, 4.01, 6.92], [-10.14, 4.18, 8.58], [-10.14, 5.92, 8.8], [-8.3, 3.89, 9.12], [-10.14, 0.0, 10.96], [-8.3, 5.78, 11.26], [-8.3, 7.51, 11.49], [-8.3, 7.67, 13.15], [-10.14, 5.72, 13.75], [-10.14, 5.55, 15.41], [-10.14, 7.72, 15.63], [-8.3, 5.85, 15.94], [-10.14, 5.85, 17.76], [-8.3, 3.98, 18.07], [-8.3, 6.15, 18.29], [-8.3, 5.99, 19.96], [-10.14, 4.04, 20.55], [-10.12, 4.18, 22.21], [-10.12, 5.92, 22.48], [-8.31, 3.89, 22.83], [-10.09, 7.8, 24.83], [-8.3, 5.8, 25.09], [-8.26, 7.51, 25.3], [-8.11, 7.66, 27.05], [-8.21, 3.77, 50.32], [-3.76, 5.64, 49.71], [-3.7, 1.95, 49.74], [-2.73, 3.81, 50.68], [-0.08, 1.88, 48.29], [-1.71, 3.74, 48.52], [-6.89, 3.73, 48.31], [-0.06, 5.61, 48.3], [-2.81, 3.77, 46.36], [-4.19, 1.81, 46.35], [-4.2, 5.75, 46.34], [-8.3, 3.78, 46.32], [-0.02, 5.74, 44.37], [-6.96, 3.77, 44.35], [-1.42, 3.77, 44.35], [-0.02, 1.8, 44.34], [-8.32, 3.75, 42.38], [-4.19, 5.72, 42.37], [-4.18, 1.82, 42.37], [-2.79, 3.78, 42.35], [-0.02, 1.83, 40.4], [-1.43, 3.77, 40.38], [-6.95, 3.77, 40.38], [-0.02, 5.7, 40.37], [-2.79, 3.75, 38.41], [-4.19, 1.81, 38.4], [-4.18, 5.72, 38.4], [-8.32, 3.78, 38.38], [-0.02, 5.74, 36.43], [-6.96, 3.77, 36.41], [-1.42, 3.77, 36.41], [-0.02, 1.8, 36.4], [-8.32, 3.75, 34.44], [-4.19, 5.72, 34.43], [-4.18, 1.82, 34.43], [-2.79, 3.78, 34.41], [-0.11, 1.85, 32.52], [-1.58, 3.75, 32.3], [-6.88, 3.79, 32.47], [-0.13, 5.68, 32.5], [-2.79, 3.75, 30.24], [-4.28, 1.82, 30.26], [-4.21, 5.73, 30.29], [-8.4, 3.84, 30.63], [-10.69, 5.8, 28.45], [-1.07, 7.64, 28.68], [-0.94, 3.9, 28.61], [-10.8, 1.84, 28.55], [-2.68, 7.68, 50.32], [-9.29, 1.74, 49.71], [-9.23, 5.85, 49.74], [-8.26, 7.71, 50.68], [-5.61, 5.78, 48.29], [-7.24, 7.64, 48.52], [-1.36, 7.64, 48.31], [-5.59, 1.71, 48.3], [-8.34, 7.67, 46.36], [-9.72, 5.71, 46.35], [-9.73, 1.84, 46.34], [-2.77, 7.68, 46.32], [-5.55, 1.83, 44.37], [-1.43, 7.67, 44.35], [-6.95, 7.67, 44.35], [-5.56, 5.7, 44.34], [-2.79, 7.65, 42.38], [-9.72, 1.81, 42.37], [-9.72, 5.72, 42.37], [-8.32, 7.69, 42.35], [-5.55, 5.74, 40.4], [-6.96, 7.67, 40.38], [-1.42, 7.67, 40.38], [-5.56, 1.8, 40.37], [-8.32, 7.65, 38.41], [-9.72, 5.72, 38.4], [-9.72, 1.82, 38.4], [-2.79, 7.69, 38.38], [-5.55, 1.83, 36.43], [-1.43, 7.67, 36.41], [-6.95, 7.67, 36.41], [-5.56, 5.7, 36.4], [-2.79, 7.65, 34.44], [-9.72, 1.81, 34.43], [-9.72, 5.72, 34.43], [-8.32, 7.69, 34.41], [-5.46, 5.73, 32.42], [-6.85, 7.67, 32.51], [-1.48, 7.69, 32.38], [-5.48, 1.82, 32.4], [-8.35, 7.64, 30.66], [-9.83, 5.77, 30.58], [-9.7, 1.81, 30.61], [-2.79, 7.72, 30.33], [-5.74, 1.9, 28.45], [-7.08, 3.8, 28.68], [-6.99, 7.76, 28.67], [-5.73, 5.74, 28.46]], "relaxed_positions_A": [[-6.45, 0.11, 6.92], [-6.45, 0.28, 8.58], [-6.46, 2.02, 8.8], [-4.61, 7.79, 9.12], [-6.46, 3.9, 10.96], [-4.61, 1.88, 11.26], [-4.61, 3.61, 11.49], [-4.61, 3.77, 13.15], [-6.45, 1.82, 13.75], [-6.45, 1.65, 15.41], [-6.45, 3.82, 15.63], [-4.61, 1.95, 15.94], [-6.45, 1.95, 17.76], [-4.61, 0.08, 18.07], [-4.61, 2.25, 18.29], [-4.61, 2.08, 19.96], [-6.45, 0.13, 20.55], [-6.47, 0.3, 22.22], [-6.49, 2.04, 22.43], [-4.63, 0.04, 22.71], [-6.47, 3.89, 24.6], [-4.62, 1.89, 24.83], [-4.58, 3.66, 25.05], [-4.3, 3.78, 26.7], [-6.45, 4.01, 6.92], [-6.45, 4.18, 8.58], [-6.46, 5.92, 8.8], [-4.61, 3.89, 9.12], [-6.46, 0.0, 10.96], [-4.61, 5.78, 11.26], [-4.61, 7.51, 11.49], [-4.61, 7.67, 13.15], [-6.45, 5.72, 13.75], [-6.45, 5.55, 15.41], [-6.45, 7.72, 15.63], [-4.61, 5.85, 15.94], [-6.45, 5.85, 17.76], [-4.61, 3.98, 18.07], [-4.61, 6.15, 18.29], [-4.61, 5.99, 19.96], [-6.45, 4.04, 20.55], [-6.47, 4.2, 22.22], [-6.49, 5.94, 22.43], [-4.63, 3.94, 22.71], [-6.47, 0.0, 24.6], [-4.62, 5.79, 24.88], [-4.57, 7.57, 25.05], [-4.31, 7.74, 26.7], [-2.77, 0.11, 6.92], [-2.77, 0.28, 8.58], [-2.77, 2.02, 8.8], [-0.93, 7.79, 9.12], [-2.77, 3.9, 10.96], [-0.93, 1.88, 11.26], [-0.92, 3.61, 11.49], [-0.92, 3.77, 13.15], [-2.77, 1.82, 13.75], [-2.77, 1.65, 15.41], [-2.77, 3.82, 15.63], [-0.92, 1.95, 15.94], [-2.77, 1.95, 17.76], [-0.92, 0.08, 18.07], [-0.92, 2.25, 18.29], [-0.92, 2.08, 19.96], [-2.77, 0.13, 20.55], [-2.77, 0.32, 22.21], [-2.75, 2.05, 22.4], [-0.88, 7.83, 22.78], [-2.76, 3.89, 24.41], [-0.9, 1.9, 24.88], [-0.96, 3.65, 25.02], [-1.35, 3.79, 26.71], [-2.77, 4.01, 6.92], [-2.77, 4.18, 8.58], [-2.77, 5.92, 8.8], [-0.93, 3.89, 9.12], [-2.77, 0.0, 10.96], [-0.93, 5.78, 11.26], [-0.92, 7.51, 11.49], [-0.92, 7.67, 13.15], [-2.77, 5.72, 13.75], [-2.77, 5.55, 15.41], [-2.77, 7.72, 15.63], [-0.92, 5.85, 15.94], [-2.77, 5.85, 17.76], [-0.92, 3.98, 18.07], [-0.92, 6.15, 18.29], [-0.92, 5.99, 19.96], [-2.77, 4.04, 20.55], [-2.77, 4.23, 22.21], [-2.74, 5.96, 22.4], [-0.89, 3.93, 22.79], [-2.76, 7.78, 24.4], [-0.91, 5.78, 24.92], [-0.95, 7.54, 25.03], [-1.35, 7.74, 26.69], [-10.14, 0.11, 6.92], [-10.14, 0.28, 8.58], [-10.14, 2.02, 8.8], [-8.3, 7.79, 9.12], [-10.14, 3.9, 10.96], [-8.3, 1.88, 11.26], [-8.3, 3.61, 11.49], [-8.3, 3.77, 13.15], [-10.14, 1.82, 13.75], [-10.14, 1.65, 15.41], [-10.14, 3.82, 15.63], [-8.3, 1.95, 15.94], [-10.14, 1.95, 17.76], [-8.3, 0.08, 18.07], [-8.3, 2.25, 18.29], [-8.3, 2.08, 19.96], [-10.14, 0.13, 20.55], [-10.12, 0.3, 22.21], [-10.12, 2.04, 22.44], [-8.31, 7.82, 22.84], [-10.15, 3.9, 24.67], [-8.3, 1.89, 25.05], [-8.28, 3.65, 25.16], [-8.18, 3.86, 26.86], [-10.14, 4.01, 6.92], [-10.14, 4.18, 8.58], [-10.14, 5.92, 8.8], [-8.3, 3.89, 9.12], [-10.14, 0.0, 10.96], [-8.3, 5.78, 11.26], [-8.3, 7.51, 11.49], [-8.3, 7.67, 13.15], [-10.14, 5.72, 13.75], [-10.14, 5.55, 15.41], [-10.14, 7.72, 15.63], [-8.3, 5.85, 15.94], [-10.14, 5.85, 17.76], [-8.3, 3.98, 18.07], [-8.3, 6.15, 18.29], [-8.3, 5.99, 19.96], [-10.14, 4.04, 20.55], [-10.12, 4.2, 22.22], [-10.12, 5.94, 22.44], [-8.31, 3.92, 22.82], [-10.11, 7.8, 24.72], [-8.29, 5.82, 25.01], [-8.27, 7.56, 25.18], [-8.11, 7.67, 26.93], [-8.22, 3.78, 50.28], [-3.77, 5.64, 49.67], [-3.71, 1.95, 49.7], [-2.74, 3.81, 50.64], [-0.09, 1.88, 48.26], [-1.72, 3.74, 48.49], [-6.91, 3.74, 48.28], [-0.07, 5.62, 48.26], [-2.82, 3.77, 46.33], [-4.2, 1.81, 46.31], [-4.21, 5.75, 46.3], [-8.31, 3.78, 46.28], [-0.03, 5.74, 44.33], [-6.97, 3.77, 44.31], [-1.43, 3.77, 44.32], [-0.04, 1.8, 44.3], [-8.33, 3.75, 42.35], [-4.21, 5.72, 42.33], [-4.2, 1.82, 42.33], [-2.8, 3.79, 42.32], [-0.03, 1.84, 40.36], [-1.44, 3.77, 40.34], [-6.96, 3.77, 40.35], [-0.04, 5.7, 40.33], [-2.8, 3.75, 38.37], [-4.21, 1.82, 38.36], [-4.2, 5.72, 38.36], [-8.33, 3.79, 38.35], [-0.03, 5.74, 36.39], [-6.97, 3.77, 36.37], [-1.43, 3.77, 36.38], [-0.04, 1.8, 36.36], [-8.33, 3.75, 34.4], [-4.21, 5.72, 34.39], [-4.2, 1.82, 34.39], [-2.8, 3.79, 34.38], [-0.12, 1.86, 32.48], [-1.57, 3.77, 32.28], [-6.9, 3.79, 32.44], [-0.13, 5.68, 32.45], [-2.82, 3.74, 30.24], [-4.32, 1.8, 30.22], [-4.26, 5.72, 30.26], [-8.39, 3.82, 30.57], [-10.72, 5.81, 28.42], [-1.12, 7.66, 28.63], [-0.97, 3.9, 28.63], [-10.82, 1.84, 28.49], [-2.69, 7.68, 50.28], [-9.3, 1.74, 49.67], [-9.24, 5.86, 49.7], [-8.27, 7.71, 50.64], [-5.62, 5.78, 48.26], [-7.25, 7.65, 48.49], [-1.38, 7.64, 48.28], [-5.6, 1.71, 48.26], [-8.35, 7.67, 46.33], [-9.73, 5.71, 46.31], [-9.74, 1.85, 46.3], [-2.78, 7.69, 46.28], [-5.57, 1.84, 44.33], [-1.44, 7.67, 44.31], [-6.96, 7.67, 44.32], [-5.57, 5.7, 44.3], [-2.8, 7.65, 42.35], [-9.74, 1.82, 42.33], [-9.73, 5.72, 42.33], [-8.33, 7.69, 42.32], [-5.57, 5.74, 40.36], [-6.97, 7.67, 40.34], [-1.43, 7.67, 40.35], [-5.57, 1.8, 40.33], [-8.33, 7.65, 38.37], [-9.74, 5.72, 38.36], [-9.73, 1.82, 38.36], [-2.8, 7.69, 38.35], [-5.57, 1.84, 36.39], [-1.44, 7.67, 36.37], [-6.96, 7.67, 36.38], [-5.57, 5.7, 36.36], [-2.8, 7.65, 34.4], [-9.74, 1.82, 34.39], [-9.73, 5.72, 34.39], [-8.33, 7.69, 34.38], [-5.49, 5.74, 32.39], [-6.88, 7.67, 32.46], [-1.5, 7.69, 32.35], [-5.5, 1.81, 32.36], [-8.37, 7.64, 30.61], [-9.81, 5.74, 30.55], [-9.72, 1.8, 30.56], [-2.82, 7.71, 30.29], [-5.8, 1.9, 28.42], [-7.17, 3.79, 28.55], [-7.03, 7.75, 28.6], [-5.78, 5.72, 28.41]], "largest_force_eV_per_A": 0.057}, "notes_on_the_results": {"warnings": ["In r²SCAN's narrower gaps the two crystals' bands overlap, so charge that passes between them may make the offsets too small."]}, "run_times": ["structure search with the learned potential PET-MAD and D3 (240 atoms): 535 s on 16 vCPUs (AMD EPYC).", "r²SCAN+rVV10 potentials and edges of a bulk crystal in our DFT code, 2 runs (8 to 16 atoms): 6 to 7 s each on 16 vCPUs (AMD EPYC).", "HSE06 band edges of a bulk crystal in our DFT code, 2 runs (8 to 16 atoms): 13 to 14 s each on 16 vCPUs (AMD EPYC, Intel Xeon).", "r²SCAN+rVV10 relaxation of a slab in our DFT code, 3 runs (96 to 240 atoms): 157 to 2,417 s each on 16 vCPUs (AMD EPYC, Intel Xeon).", "r²SCAN+rVV10 single point of a slab in our DFT code, 3 runs (96 to 240 atoms): 84 to 621 s each on 16 vCPUs (AMD EPYC)."]}